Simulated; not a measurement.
{"property": "local vibrational modes of a defect", "host": "zinc-blende CdTe", "formula": "CdTe", "defect": "Cl on a site of Te paired with a vacancy of Cd", "symbol": "Cl_Te–v_Cd", "charge": "-1", "space_group_of_the_host": "F-43m", "series": ["Local modes of Cl on a site of Te paired with another defect, in zinc-blende CdTe", "Local modes of Cl_Te–v_Cd in zinc-blende CdTe, by charge", "Local modes of Cl_Te–v_Cd(-1) across hosts"], "method": "Every value is calculated by DFT, and not measured, in the plane-wave PAW program VASP 6.6.1, and is in the meta-GGA r²SCAN unless it's under another method's name. The cell has 64 sites, on the lattice of r²SCAN in our DFT code, with a shifted 2×2×2 k-mesh, a cutoff of 500 eV and the PAW files Cd_GW, Cl_GW and Te_GW. Its charge has a uniform background, and its forces no correction for that. Each run began with a rough one in PBEsol, from neutral atoms, whose mismatch in charge can set off a BRMIX warning there. The form and spin that it starts from were the lowest at this charge in HSE06, in a search of many sites, shapes and spins in our DFT code, on an earlier build, in which this charge is stable for some Fermi levels. That leaves out states whose carrier spreads into the host's bands. Such a search misses a lower form in about 4% of cases. r²SCAN relaxed that start, and moved the light atom (Cl#1) by ±0.02 Å along three axes. The other force constants began as the perfect supercell's in r²SCAN, with guessed springs for new bonds. Those that a local mode needs were then calculated, by further moves along it, until at least 95% of it lay along calculated moves. That analysis is by our own code. To compare methods, r²SCAN, the screened hybrid HSE06 and the GGAs PBEsol and RPBE were each set to relax the defect in a cell of 64 sites with one k-point, and to move one light atom there along its stiffest axis. All keep that one lattice. Each method's own would change its values. There is no dispersion term, spin–orbit coupling, temperature or zero-point expansion of the lattice.", "lab_check": "For modes of heavier atoms, r²SCAN passed a check against 45 measured lines in semiconductors, with none in an oxide. It found no mode for one. Its harmonic values of the rest were 2.0% off on average and 9% at worst, and its changes between defects in one host were 8% off, with the right sign in 269 of the 270 that were over 3%. HSE06 was about 2% off, and PBEsol and RPBE 3 to 4% too low. Over both H and heavier atoms, 45 isotope shifts were 4.6% off. Most of the measured lines were read in abstracts, reviews and tables, and no mode in a gap of the host's bands was among them.", "known_error": "No larger cell was tried in this host. In silicon, a cell of this size with this k-mesh mostly gave wavenumbers up to 3% lower than one of 216 sites, and another structure for H beside Pt or Ag. Harder PAW files at 950 eV changed 115 defects' modes by 0.5% on average and 7% at most. Moving every atom changed three defects' by at most 0.2%. A mode near a band's edge can count as local in one cell and not in another, and one can be missed if it's weakly localised, above all in a gap, or if it lies mostly on a displaced neighbour. Under 1,000 cm⁻¹ HSE06's values, which come from its forces, are now and then rough. ", "definitions": "A local mode here lies outside the perfect crystal's phonon bands (over 1% above their top, or in a gap and 2.5% clear of them), and has at least 30% of its kinetic energy on the light atoms and their neighbours. The defect's other atoms may have modes of their own, which are given apart, and only where they were calculated and lie over 2% above the bands. The point group is that of the atoms within about 3 Å of the defect, to 0.05 Å. Modes that it makes degenerate are given as one, at their mean, since the cell's shape and its k-points can split them, and can lower the point group too. Wavenumbers are harmonic unless they're called anharmonic, and are for each element's commonest isotope. Whether a mode shows in infrared absorption or Raman scattering isn't calculated. A light atom's force constants and own wavenumbers are with every other atom held, along its three principal axes, and aren't lines of a spectrum. Its quartiles are those of the wavenumbers among which its kinetic energy along that axis is shared once all atoms move. Inside the host's bands these are rough, since they rest mostly on the perfect crystal's force constants, and are no sharp lines. A small v is a vacancy.", "structure_in_r²SCAN": {"shape": "One Cl lies 0.49 Å from a 4-fold site of Te, with 3 Cd at 2.75 to 2.76 Å. A 4-fold site of Cd is empty, 3.33 Å from the Cl.", "point_group": "C3v", "atoms_Å": {"Cl#1": "0.000 0.000 0.000", "Cd#2": "-1.923 -1.393 -1.394", "Cd#3": "1.395 -1.395 1.923", "Cd#4": "1.395 1.925 -1.395"}, "largest_force_left_eV/Å": 0.008}, "electrons_in_r²SCAN": {"net_spin_μB": 0, "least_gap_within_one_spin_at_the_k_point_eV": 1.89, "energies_of_other_net_spins_above_it_unrelaxed_with_64_sites_and_one_k_point_eV": {"2 μB": 1.91}}, "top_of_the_host's_phonon_bands_in_r²SCAN": "158 cm⁻¹, from the force constants of a perfect cell of 216 sites. Those lack the long-range field of the longest longitudinal optical waves, which may lie higher, or in a gap. Without that field a gap among the optical bands can also close, and a mode in it then isn't listed.", "local_modes": "In r²SCAN none was found about Cl#1, whose motion is shared among the host's own modes, or only weakly localised.", "light_atoms_in_r²SCAN": [{"atom": "Cl#1", "neighbours_Å": {"Cd#2": 2.754, "Cd#3": 2.755, "Cd#4": 2.757}, "principal_axes": [{"axis": "0.77 0.14 0.62", "force_constant_eV/Å²": 2.35, "own_wavenumber_cm⁻¹": 135, "quartiles_cm⁻¹": [120, 130, 150]}, {"axis": "-0.28 -0.80 0.53", "force_constant_eV/Å²": 2.33, "own_wavenumber_cm⁻¹": 135, "quartiles_cm⁻¹": [120, 130, 150]}, {"axis": "-0.57 0.58 0.58", "force_constant_eV/Å²": 1.12, "own_wavenumber_cm⁻¹": 93, "quartiles_cm⁻¹": [90, 90, 100]}]}], "own_wavenumber_of_Cl#1_along_its_stiffest_axis": {"by_method_with_64_sites_and_one_k_point_cm⁻¹": {"r²SCAN": 136, "HSE06": 129, "PBEsol": 125, "RPBE": 133}, "methods'_range_as_%_of_their_mean": 8.1}, "bonds_by_method_with_64_sites_and_one_k_point_Å": {"mean from Cl#1 to Cd#2, Cd#3 and Cd#4": {"r²SCAN": 2.754, "HSE06": 2.761, "PBEsol": 2.761, "RPBE": 2.773}}, "host_crystal": {"primitive_cell_Å": ["3.2787 -3.2787 0.0000", "-3.2787 0.0000 -3.2787", "3.2787 3.2787 0.0000"], "supercell_matrices": {"64 sites": [[-2, -4, -2], [-2, 0, 2], [-2, 0, -2]]}}, "run_times": ["r²SCAN relaxation, force constants and local modes, in VASP, in the small cell, on a 2×2×2 k-mesh (63 atoms): 2,305 s on 32 vCPUs (AMD EPYC).", "r²SCAN relaxation and displacements, in VASP, in the small cell (63 atoms): 430 s on 32 vCPUs (Intel Xeon).", "HSE06 relaxation and displacements, in VASP, in the small cell (63 atoms): 2,076 s on 32 vCPUs (AMD EPYC).", "PBEsol relaxation and displacements, in VASP, in the small cell (63 atoms): 459 s on 32 vCPUs (AMD EPYC).", "RPBE relaxation and displacements, in VASP, in the small cell (63 atoms): 332 s on 32 vCPUs (Intel Xeon).", "r²SCAN single point at another spin, in VASP, in the small cell (63 atoms): 169 s on 32 vCPUs (AMD EPYC)."]}